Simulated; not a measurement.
{"material": "Pm-3m KMgH₃(100) on Immm K₂PtS₂(011)", "family": "junctions of semiconductors and insulators", "design": {"substrate": "K2PtS2", "film": "KMgH3", "fit": 1}, "method": "One abrupt interface between two stoichiometric slabs in vacuum, at 0 K, with the film strained to the substrate. Indices are on the axes of each space group's standard setting. Each crystal was relaxed beforehand in r²SCAN+rVV10 in VASP. The learned potential PET-MAD ranked its faces and endings, and with D3 chose the arrangement, and but for magnetic metals and some other magnets set the film's thinning and inner displacements and each slab's far face, which DFT holds as they are. r²SCAN+rVV10 in our DFT code (PAW, 480 eV, dipole correction) relaxed up to 6 Å on each side of the interface, and the same atoms of each slab alone, for up to three pairs of endings. The values are those of the pair with the highest work of separation less the cost of its two cuts, which is the potential's less what the bare slabs gain in DFT. Band edges are those of the unstrained bulk crystals in HSE06, plus any spin–orbit shift from r²SCAN in VASP, lined up by the atoms' potentials in each slab's middle, and followed to the interface along any field there.", "check_against_measurements": {"summary": "The valence offsets were compared with published measurements on 103 pairs, whatever face was measured, and the conduction offsets on 40, many of them derived from measured gaps. They were 0.91 and 0.93 eV off (root mean square). Half of the valence offsets were within 0.38 eV, but 19 missed by over 1 eV, and the worst by 3.9 eV. Sorted afterwards, those with a face that is said to be made neutral by a partly filled plane, or with a warning of a field, did no better than predicting no change, and those with a gap of over 6 eV were about 1.2 eV off. The work and the dipole are unchecked. About a fifth of the library was added after this comparison: most of its magnets, ordered alloys and semimetals, every crystal of over 24 atoms, and those with Pr, Nd or a noble gas.", "properties": {"valence offset": {"bar": "missed, with a mean error in a change of 0.92 eV, against a bar of 0.35 and 1.76 for predicting no change", "least_change_taken_as_resolved": "0.95 eV"}, "conduction offset": {"bar": "missed, with a mean error in a change of 0.70 eV, against a bar of 0.35 and 1.42 for predicting no change", "least_change_taken_as_resolved": "0.95 eV"}}}, "warnings": ["Nothing tests how far the two crystals would react in time, or whether this interface could be grown. Other faces, endings or oxygen contents can give very different values."], "caution": "Some of these results are doubtful; see the notes after them.", "substrate": {"formula": "K2PtS2", "space_group": "Immm", "lattice_lengths_A": [3.61, 7.057, 9.307], "face": "(011)", "cells_in_the_ending": 1, "outer_planes_before_relaxing": "K, S at 0.5 Å, Pt at 1.7 Å, S at 3.0 Å", "on_the_relaxed_bare_face": "each element's outermost atom lies at a depth of 0.0 Å for K, 0.3 Å for S and 1.6 Å for Pt", "hse06_gap_eV": 2.4, "r2scan_rvv10_gap_without_spin_orbit_coupling_eV": 1.49, "spin_orbit_coupling_included": true, "bare_ionisation_energy_eV": 3.67, "bare_electron_affinity_eV": 1.27}, "film": {"formula": "KMgH3", "space_group": "Pm-3m", "lattice_lengths_A": [3.974, 3.974, 3.974], "face": "(100)", "cells_in_the_ending": 2, "outer_planes_before_relaxing": "KH, Mg₂H₄ at 2.0 Å", "on_the_relaxed_bare_face": "each element's outermost atom lies at a depth of 0.0 Å for H, 0.1 Å for K and 1.9 Å for Mg", "note": "The lattice lengths are the unstrained crystal's, and the bare levels the strained film's.", "hse06_gap_eV": 3.62, "r2scan_rvv10_gap_without_spin_orbit_coupling_eV": 3.22, "spin_orbit_coupling_included": false, "bare_ionisation_energy_eV": 4.31, "bare_electron_affinity_eV": 0.7}, "fit": "4 cells of KMgH₃(100) on 3 of K₂PtS₂(011), with [010] along [31-1], in 63.3 Å² and 160 atoms; the film is strained by +3.9% and −3.6% in the plane and +0.1% along its normal", "values": {"valence_offset_eV": -0.9, "conduction_offset_eV": 0.31, "work_of_separation_J_per_m2": 0.59, "shortest_distance_across_A": 2.55, "interface_dipole_eV": -0.26, "alignment": "straddling (type I), with the lower conduction edge in K₂PtS₂ and the higher valence edge in K₂PtS₂"}, "standard_errors": {}, "definitions": {"valence_offset_eV": "The film's valence edge less the substrate's.", "conduction_offset_eV": "The film's conduction edge less the substrate's.", "work_of_separation_J_per_m2": "The energy to part the interface into two relaxed slabs, with the film still strained.", "shortest_distance_across_A": "The shortest distance between an atom of the substrate and one of the film.", "interface_dipole_eV": "How far joining raises the film's levels against the substrate's, from where a common vacuum level puts them."}, "search": ["the learned potential PET-MAD, with D3's dispersion, relaxed 32 placings, and has a work of separation of 0.62 J/m² for this one", "K₂PtS₂ ends, before relaxing and in one cell of its face, in K, S at 0.5 Å, Pt at 1.7 Å, S at 3.0 Å", "KMgH₃(100) is made neutral by a partly filled outer plane, and ends, before relaxing and in 2 cells of its face, in KH, Mg₂H₄ at 2.0 Å"], "other_endings": [], "bonding": "shortest distance across 2.55 Å (H–K, the film's atom first); contacts within 1.17 times their covalent radii and 0.7 Å of both atoms' shortest: H–K 3.2 per nm² at 2.55 Å, K–S 6.3 per nm² at 2.97–3.53 Å", "structure": {"cell_A": [[-5.415, -5.84, 0.0], [5.415, -5.84, 0.0], [0.0, 0.0, 56.0]], "symbols": "K S Pt S K K S Pt S K K S Pt S K K S Pt S K K S Pt S K K S Pt S K K S Pt S K K S Pt S K K S Pt S K K S Pt S K K S Pt S K K S Pt S K K H Mg H H Mg H H K H K H Mg H H Mg H H K H K H Mg H H Mg H H K H K H Mg H H Mg H H K H K H Mg H H Mg H H K H K H Mg H H Mg H H K H K H Mg H H Mg H H K H K H Mg H H Mg H H K H K H Mg H H Mg H H K H K H Mg H H Mg H H K H", "substrate_atoms": 60, "positions_from_the_learned_potential_A": [[-1.81, -4.55, 6.9], [-0.0, -1.98, 7.27], [3.6, -6.94, 8.51], [-0.0, -0.17, 9.74], [-0.0, -3.36, 10.27], [3.61, -6.25, 12.39], [-1.81, -3.62, 12.9], [-0.0, -2.69, 14.12], [3.61, -7.6, 15.35], [-1.81, -4.97, 15.85], [-0.0, -1.98, 18.02], [0.0, -5.19, 18.52], [-1.81, -4.26, 19.74], [-0.0, -3.34, 20.97], [3.61, -6.54, 21.47], [-1.82, -3.56, 23.6], [-0.04, -0.94, 24.07], [0.0, -5.89, 25.39], [-1.86, -4.91, 26.47], [0.04, -2.4, 26.87], [1.8, -4.55, 6.9], [-1.81, -7.82, 7.27], [-3.62, -6.94, 8.51], [-1.81, -6.01, 9.74], [-1.81, -9.2, 10.27], [-3.61, -6.25, 12.39], [1.81, -3.62, 12.9], [-1.81, -8.53, 14.12], [-3.61, -7.6, 15.35], [1.81, -4.97, 15.85], [-1.81, -7.82, 18.02], [3.61, -5.19, 18.52], [1.81, -4.26, 19.74], [-1.81, -9.18, 20.97], [-3.61, -6.54, 21.47], [1.8, -3.64, 23.61], [-1.76, -6.78, 24.07], [3.61, -5.89, 25.39], [1.81, -5.06, 26.74], [-1.82, -8.25, 26.87], [-0.0, -10.39, 6.9], [1.8, -7.82, 7.27], [-0.01, -6.94, 8.51], [1.8, -6.01, 9.74], [1.8, -9.2, 10.27], [-0.0, -6.25, 12.39], [-0.0, -9.46, 12.9], [1.81, -8.53, 14.12], [0.0, -7.6, 15.35], [0.0, -10.81, 15.85], [1.81, -7.82, 18.02], [-3.61, -5.19, 18.52], [0.0, -10.1, 19.74], [1.81, -9.18, 20.97], [0.0, -6.54, 21.47], [0.03, -9.4, 23.6], [1.81, -6.83, 24.21], [-3.61, -5.87, 25.24], [0.06, -10.74, 26.46], [1.81, -8.28, 27.6], [1.84, -2.37, 49.02], [1.83, -5.29, 49.1], [1.84, -5.29, 47.23], [3.18, -3.73, 47.05], [0.48, -9.57, 47.06], [-0.87, -2.37, 46.83], [0.49, -1.01, 47.05], [3.19, -6.85, 47.06], [1.84, -2.37, 45.06], [1.84, -5.29, 45.11], [4.54, -5.29, 45.12], [-0.87, -2.37, 44.97], [1.84, -5.29, 43.07], [3.19, -3.83, 43.07], [0.49, -9.67, 43.07], [-0.87, -2.37, 43.07], [0.49, -0.91, 43.07], [3.19, -6.75, 43.07], [1.84, -2.37, 41.08], [1.84, -5.29, 41.08], [4.55, -5.29, 41.08], [-0.87, -2.37, 41.08], [1.84, -5.29, 39.1], [3.19, -3.83, 39.1], [0.49, -9.67, 39.1], [-0.87, -2.37, 39.1], [0.49, -0.91, 39.1], [3.19, -6.75, 39.1], [1.84, -2.37, 37.11], [1.84, -5.29, 37.11], [4.55, -5.29, 37.11], [-0.87, -2.37, 37.11], [1.84, -5.29, 35.12], [3.19, -3.83, 35.12], [0.49, -9.67, 35.12], [-0.87, -2.37, 35.12], [0.49, -0.91, 35.12], [3.19, -6.75, 35.12], [1.84, -2.36, 33.07], [1.84, -5.26, 33.22], [4.55, -5.29, 33.14], [-0.87, -2.37, 33.09], [1.84, -5.28, 31.37], [3.18, -3.9, 31.13], [0.49, -9.77, 31.12], [-0.9, -2.38, 31.03], [0.47, -0.84, 31.11], [3.16, -6.67, 31.19], [4.37, -5.33, 29.21], [-1.08, -2.35, 29.16], [1.84, -8.21, 49.02], [-3.58, -5.29, 49.1], [-3.58, -5.29, 47.23], [-2.23, -3.73, 47.05], [0.48, -3.73, 47.06], [-0.87, -8.21, 46.83], [0.49, -6.85, 47.05], [-2.23, -6.85, 47.06], [1.84, -8.21, 45.06], [-3.58, -5.29, 45.11], [-0.87, -5.29, 45.12], [-0.87, -8.21, 44.97], [-3.58, -5.29, 43.07], [-2.22, -3.83, 43.07], [0.49, -3.83, 43.07], [-0.87, -8.21, 43.07], [0.49, -6.75, 43.07], [-2.22, -6.75, 43.07], [1.84, -8.21, 41.08], [-3.58, -5.29, 41.08], [-0.87, -5.29, 41.08], [-0.87, -8.21, 41.08], [-3.58, -5.29, 39.1], [-2.22, -3.83, 39.1], [0.49, -3.83, 39.1], [-0.87, -8.21, 39.1], [0.49, -6.75, 39.1], [-2.22, -6.75, 39.1], [1.84, -8.21, 37.11], [-3.58, -5.29, 37.11], [-0.87, -5.29, 37.11], [-0.87, -8.21, 37.11], [-3.58, -5.29, 35.12], [-2.22, -3.83, 35.12], [0.49, -3.83, 35.12], [-0.87, -8.21, 35.12], [0.49, -6.75, 35.12], [-2.22, -6.75, 35.12], [1.84, -8.23, 33.08], [-3.58, -5.31, 33.19], [-0.88, -5.29, 33.14], [-0.87, -8.21, 33.09], [-3.58, -5.31, 31.31], [-2.23, -3.93, 31.13], [0.48, -3.9, 31.13], [-0.84, -8.22, 31.03], [0.5, -6.67, 31.19], [-2.22, -6.69, 31.1], [-0.71, -5.32, 29.2], [-0.68, -8.19, 29.16]], "relaxed_positions_A": [[-1.81, -4.55, 6.9], [-0.0, -1.98, 7.27], [3.6, -6.94, 8.51], [-0.0, -0.17, 9.74], [-0.0, -3.36, 10.27], [3.61, -6.25, 12.39], [-1.81, -3.62, 12.9], [0.0, -2.69, 14.12], [3.61, -7.6, 15.35], [-1.81, -4.97, 15.85], [0.0, -1.98, 18.02], [0.0, -5.19, 18.52], [-1.81, -4.26, 19.74], [0.0, -3.34, 20.97], [3.61, -6.54, 21.47], [-1.82, -3.57, 23.61], [-0.05, -0.93, 24.07], [0.0, -5.88, 25.41], [-1.87, -4.91, 26.49], [0.03, -2.39, 26.87], [1.8, -4.55, 6.9], [-1.81, -7.82, 7.27], [-3.62, -6.94, 8.51], [-1.81, -6.01, 9.74], [-1.81, -9.2, 10.27], [-3.61, -6.25, 12.39], [1.81, -3.62, 12.9], [-1.81, -8.53, 14.12], [-3.61, -7.6, 15.35], [1.81, -4.97, 15.85], [-1.81, -7.82, 18.02], [3.61, -5.19, 18.52], [1.81, -4.26, 19.74], [-1.81, -9.18, 20.97], [-3.61, -6.54, 21.47], [1.81, -3.63, 23.62], [-1.75, -6.77, 24.08], [3.61, -5.88, 25.41], [1.81, -5.05, 26.75], [-1.82, -8.23, 26.87], [-0.0, -10.39, 6.9], [1.8, -7.82, 7.27], [-0.01, -6.94, 8.51], [1.8, -6.01, 9.74], [1.8, -9.2, 10.27], [0.0, -6.25, 12.39], [0.0, -9.46, 12.9], [1.81, -8.53, 14.12], [0.0, -7.6, 15.35], [0.0, -10.81, 15.85], [1.81, -7.82, 18.02], [-3.61, -5.19, 18.52], [0.0, -10.1, 19.74], [1.81, -9.18, 20.97], [0.0, -6.54, 21.47], [0.02, -9.41, 23.61], [1.81, -6.84, 24.25], [-3.61, -5.87, 25.25], [0.07, -10.74, 26.49], [1.81, -8.25, 27.58], [1.83, -2.38, 49.05], [1.83, -5.3, 49.13], [1.83, -5.3, 47.27], [3.18, -3.73, 47.09], [0.48, -9.57, 47.09], [-0.87, -2.38, 46.86], [0.48, -1.01, 47.09], [3.19, -6.85, 47.09], [1.83, -2.37, 45.09], [1.83, -5.29, 45.14], [4.54, -5.29, 45.16], [-0.87, -2.37, 45.01], [1.83, -5.29, 43.11], [3.19, -3.83, 43.11], [0.48, -9.67, 43.11], [-0.87, -2.37, 43.11], [0.48, -0.91, 43.11], [3.19, -6.75, 43.11], [1.83, -2.37, 41.12], [1.83, -5.29, 41.12], [4.54, -5.29, 41.12], [-0.87, -2.37, 41.12], [1.83, -5.29, 39.13], [3.19, -3.83, 39.13], [0.48, -9.67, 39.13], [-0.87, -2.37, 39.13], [0.48, -0.91, 39.13], [3.19, -6.75, 39.13], [1.83, -2.37, 37.14], [1.83, -5.29, 37.14], [4.54, -5.29, 37.14], [-0.87, -2.37, 37.14], [1.83, -5.29, 35.15], [3.19, -3.83, 35.15], [0.48, -9.67, 35.15], [-0.87, -2.37, 35.15], [0.48, -0.91, 35.15], [3.19, -6.75, 35.15], [1.84, -2.36, 33.09], [1.83, -5.26, 33.25], [4.55, -5.29, 33.16], [-0.87, -2.37, 33.11], [1.83, -5.27, 31.4], [3.18, -3.89, 31.13], [0.48, -9.77, 31.13], [-0.9, -2.37, 31.02], [0.47, -0.84, 31.1], [3.16, -6.66, 31.2], [4.35, -5.32, 29.2], [-1.08, -2.33, 29.15], [1.83, -8.22, 49.05], [-3.59, -5.3, 49.13], [-3.58, -5.3, 47.27], [-2.24, -3.73, 47.09], [0.48, -3.73, 47.09], [-0.87, -8.22, 46.86], [0.48, -6.85, 47.09], [-2.23, -6.85, 47.09], [1.83, -8.21, 45.09], [-3.58, -5.29, 45.14], [-0.88, -5.29, 45.16], [-0.87, -8.21, 45.01], [-3.58, -5.29, 43.11], [-2.23, -3.83, 43.11], [0.48, -3.83, 43.11], [-0.87, -8.21, 43.11], [0.48, -6.75, 43.11], [-2.23, -6.75, 43.11], [1.83, -8.21, 41.12], [-3.58, -5.29, 41.12], [-0.87, -5.29, 41.12], [-0.87, -8.21, 41.12], [-3.58, -5.29, 39.13], [-2.23, -3.83, 39.13], [0.48, -3.83, 39.13], [-0.87, -8.21, 39.13], [0.48, -6.75, 39.13], [-2.23, -6.75, 39.13], [1.83, -8.21, 37.14], [-3.58, -5.29, 37.14], [-0.87, -5.29, 37.14], [-0.87, -8.21, 37.14], [-3.58, -5.29, 35.15], [-2.23, -3.83, 35.15], [0.48, -3.83, 35.15], [-0.87, -8.21, 35.15], [0.48, -6.75, 35.15], [-2.23, -6.75, 35.15], [1.83, -8.22, 33.1], [-3.58, -5.31, 33.21], [-0.88, -5.29, 33.16], [-0.87, -8.21, 33.11], [-3.58, -5.31, 31.32], [-2.23, -3.93, 31.14], [0.49, -3.89, 31.13], [-0.84, -8.21, 31.02], [0.5, -6.66, 31.19], [-2.21, -6.68, 31.1], [-0.68, -5.32, 29.19], [-0.67, -8.17, 29.15]], "largest_force_eV_per_A": 0.027}, "notes_on_the_results": {"known_limit": "Our DFT code often warns that a k-mesh, which is shifted off Γ, lacks the crystal's symmetry. For 107 bulk crystals with that warning, the HSE06 gaps were within 0.1 eV of VASP's. Its effect on the slabs is untested. ", "warnings": ["KMgH₃'s bare levels, and so the dipole, are those of its partly filled plane, and may be far from a real surface's. So may the line-up, where the crystals hardly bond."]}, "run_times": ["structure search with the learned potential PET-MAD and D3 (160 atoms): 279 s on 16 vCPUs (Intel Xeon).", "r²SCAN+rVV10 potentials and edges of a bulk crystal in our DFT code, 2 runs (5 atoms): 7 to 10 s each on 16 vCPUs (AMD EPYC, Intel Xeon).", "HSE06 band edges of a bulk crystal in our DFT code, 2 runs (5 atoms): 4 to 16 s each on 16 vCPUs (Intel Xeon).", "r²SCAN+rVV10 relaxation of a slab in our DFT code, 3 runs (60 to 160 atoms): 33 to 117 s each on 16 vCPUs (AMD EPYC, Intel Xeon).", "r²SCAN+rVV10 single point of a slab in our DFT code, 3 runs (60 to 160 atoms): 43 to 298 s each on 16 vCPUs (Intel Xeon)."]}